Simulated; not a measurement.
{"series": "Wet etching by two HF, with 3 further water molecules: Si–OSiH₃, with OH or NH₂ on the centre", "what_changes": "the number of NH₂ groups on the centre", "about": "These values are gathered from the members' own records, and the series may have further members that aren't given here. A pair of members is compared in the methods that have both. The methods disagree on it if two put it in opposite orders, each by more than any stated margin, and it's otherwise too close to tell if one is within that margin. Signs are counted likewise. A percentage is null where the mean size is within the margin. Agreement between methods doesn't show that they're right.", "quantities": [{"quantity": "the free-energy barrier at 25 °C, in kJ/mol, as the largest rise from the separate reactants, their complex or an intermediate", "methods_and_checks": ["Each cluster is a free molecule, whose name gives the bond that breaks after a dash, or as atoms 1 and 2 of its SMILES, and one step's rate isn't a film's etch rate. The functionals' values are def2-TZVPD single points by PySCF 2.15.1, in SMD water unless another continuum is named, on B3LYP-D4's structures, which a learned potential proposed, and with B3LYP-D4's vibrations. Any CCSD(T) is Psi4 1.11's DLPNO, with MP2's correction to the basis limit and ωB97M-V's solvation. The separate reactants are the cluster alone, and the etchant with its waters, each at 1 mol/L but for water, which is pure. Every method's barrier is along the path whose top is the lowest found by ωB97M-V, though it may start from a minimum beside that path, and every method's highest free energy is on that same path, which needn't be the lowest by the other methods. These calculations missed their check against measurements. ωB97M-V's barriers are 13 kJ/mol (17%) off on average for molecules in water, and order 49 of 53 clearly different pairs rightly, but its differences are about as far off as the measured ones are large. Against films' etch rates it's 27 kJ/mol (30%) off for Si, Ge and their compounds, and 44 (54%) too low for metals' oxides. It orders only 24 of 35 clear pairs of films rightly, and wrongly makes nitride faster than silica in dilute HF, and Ge slower than Si in H₂O₂.", "The etchant's parts start together, and the cost of bringing them together from a dilute bath is left out."]}, {"quantity": "the path's highest free energy above the separate reactants at 25 °C, in kJ/mol", "methods_and_checks": ["Each cluster is a free molecule, whose name gives the bond that breaks after a dash, or as atoms 1 and 2 of its SMILES, and one step's rate isn't a film's etch rate. The functionals' values are def2-TZVPD single points by PySCF 2.15.1, in SMD water unless another continuum is named, on B3LYP-D4's structures, which a learned potential proposed, and with B3LYP-D4's vibrations. Any CCSD(T) is Psi4 1.11's DLPNO, with MP2's correction to the basis limit and ωB97M-V's solvation. The separate reactants are the cluster alone, and the etchant with its waters, each at 1 mol/L but for water, which is pure. Every method's barrier is along the path whose top is the lowest found by ωB97M-V, though it may start from a minimum beside that path, and every method's highest free energy is on that same path, which needn't be the lowest by the other methods. These calculations missed their check against measurements. ωB97M-V's barriers are 13 kJ/mol (17%) off on average for molecules in water, and order 49 of 53 clearly different pairs rightly, but its differences are about as far off as the measured ones are large. Against films' etch rates it's 27 kJ/mol (30%) off for Si, Ge and their compounds, and 44 (54%) too low for metals' oxides. It orders only 24 of 35 clear pairs of films rightly, and wrongly makes nitride faster than silica in dilute HF, and Ge slower than Si in H₂O₂.", "The etchant's parts start together, and the cost of bringing them together from a dilute bath is left out."], "members": [{"member": "Si(OH)₃–OSiH₃", "ωB97M-V": 57.1, "PBE0-D3(BJ)": 60.8, "r²SCAN-D4": 51.8, "LC-ωPBE-D3(BJ)": 62.2, "CCSD(T)": 66.6, "ωB97M-V in C-PCM": 66.3}, {"member": "Si(NH₂)(OH)₂–OSiH₃", "ωB97M-V": 10.3, "PBE0-D3(BJ)": 12.2, "r²SCAN-D4": 0.1, "LC-ωPBE-D3(BJ)": 10.9, "ωB97M-V in C-PCM": 16.2}, {"member": "Si(NH₂)₂(OH)–OSiH₃", "ωB97M-V": 11.6, "PBE0-D3(BJ)": 14.0, "r²SCAN-D4": 6.6, "LC-ωPBE-D3(BJ)": 13.8, "ωB97M-V in C-PCM": 14.9}, {"member": "Si(NH₂)₃–OSiH₃", "ωB97M-V": 3.0, "PBE0-D3(BJ)": 4.0, "r²SCAN-D4": -1.3, "LC-ωPBE-D3(BJ)": 2.2, "ωB97M-V in C-PCM": 9.9}], "agreement": {"margin": 4.0, "all methods": {"on_each_member's_sign": {"agree": 2, "disagree": 0, "too_close_to_tell": 2}, "on_each_pair's_order": {"agree": 4, "disagree": 0, "too_close_to_tell": 2}}, "PBE0-D3(BJ) against ωB97M-V": {"on_each_member's_sign": {"agree": 3, "disagree": 0, "too_close_to_tell": 1}, "on_each_pair's_order": {"agree": 5, "disagree": 0, "too_close_to_tell": 1}, "mean_difference": 2.25, "mean_absolute_difference_as_percent_of_the_mean_size": 11.0, "mean_absolute_difference_in_changes_between_members_as_percent_of_their_mean_size": 5.3}, "r²SCAN-D4 against ωB97M-V": {"on_each_member's_sign": {"agree": 2, "disagree": 0, "too_close_to_tell": 2}, "on_each_pair's_order": {"agree": 4, "disagree": 0, "too_close_to_tell": 2}, "mean_difference": -6.2, "mean_absolute_difference_as_percent_of_the_mean_size": 30.2, "mean_absolute_difference_in_changes_between_members_as_percent_of_their_mean_size": 11.0}, "LC-ωPBE-D3(BJ) against ωB97M-V": {"on_each_member's_sign": {"agree": 3, "disagree": 0, "too_close_to_tell": 1}, "on_each_pair's_order": {"agree": 5, "disagree": 0, "too_close_to_tell": 1}, "mean_difference": 1.78, "mean_absolute_difference_as_percent_of_the_mean_size": 10.6, "mean_absolute_difference_in_changes_between_members_as_percent_of_their_mean_size": 11.8}, "ωB97M-V in C-PCM against ωB97M-V": {"on_each_member's_sign": {"agree": 3, "disagree": 0, "too_close_to_tell": 1}, "on_each_pair's_order": {"agree": 5, "disagree": 0, "too_close_to_tell": 1}, "mean_difference": 6.32, "mean_absolute_difference_as_percent_of_the_mean_size": 30.9, "mean_absolute_difference_in_changes_between_members_as_percent_of_their_mean_size": 11.4}}}]}